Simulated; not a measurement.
{"formula": "Pd7GaGe2", "space_group": "I4/mmm", "property": "orbital make-up of the electronic states", "method": {"name": "r²SCAN, with Löwdin's projections of the states", "program": "our DFT code", "known_error": "In our tests on 61 crystals, our DFT code and VASP agreed within 0.05 eV on a centre and 1 point on a share nine times in ten, but another choice of orbitals often changes a share by 10 to 60% of itself, and typically moves a centre by 0.1 eV, or by 0.3 for an early metal's d and 0.7 for a metal's p."}, "notes": ["Our DFT code projects the states on free atoms' orbitals, made orthogonal by Löwdin's method, and our own script averages over energy, so counts and shares are approximate.", "A shell's centre is the mean energy of the middle 80% of its filled states, over all its element's atoms, and its marks are the means around their 10% and 90% points. Its count includes its share of the bonds, so a formally empty shell has one too.", "Energies are from the Fermi level, and states are counted down to −12 eV, or −17 for Ga 4s, Ga 4p, Ge 4s and Ge 4p. A shell may have gaps between its marks, so its centre is a mean and needn't be a level. Weight in a distant band can pull a mark far out, and the centre too.", "Densities of states are of both spins, and are converged to about 5%, except beside narrow peaks and in dips. Those at the Fermi level are averaged over about 0.1 eV, so beside a steep edge they take in its tail.", "The rest of the states lies in shells that aren't named, such as most elements' outer s, or in no orbital, as between the atoms. Most metals' empty p shells aren't projected on, so their neighbours' counts and shares take in part of that weight."], "structure": {"cell": {"a": 4.008, "c": 19.499}, "sites": [["Pd", "2a", 0, 0, 0], ["Pd", "4d", 0, 0.5, 0.25], ["Pd", "8g", 0, 0.5, 0.0967], ["Ga", "2b", 0, 0, 0.5], ["Ge", "4e", 0, 0, 0.1716]], "relaxed_in": "r²SCAN", "starting_structure": "a guess, made by putting other elements into a known structure and scaling its cell"}, "values": {"filled_shells": {"Pd 4d": {"electrons_per_atom": 9.3, "centre_eV": -3.28, "lower_mark_eV": -5.3, "upper_mark_eV": -1.5}, "Ga 4s": {"electrons_per_atom": 1.2, "centre_eV": -6.73, "lower_mark_eV": -8.3, "upper_mark_eV": -1.2}, "Ga 4p": {"electrons_per_atom": 2.0, "centre_eV": -3.85, "lower_mark_eV": -5.8, "upper_mark_eV": -0.9}, "Ge 4s": {"electrons_per_atom": 1.4, "centre_eV": -9.66, "lower_mark_eV": -10.8, "upper_mark_eV": -2.8}, "Ge 4p": {"electrons_per_atom": 2.7, "centre_eV": -4.35, "lower_mark_eV": -6.1, "upper_mark_eV": -1.0}}, "states_at_the_fermi_level_per_eV_per_atom": 0.29, "mean_states_per_eV_per_atom_in_ranges_from_the_fermi_level": {"−1.5 to 0 eV": 0.54, "−0.3 to 0 eV": 0.25, "0 to 0.3 eV": 0.31, "0 to 1.5 eV": 0.36}, "shares_at_the_fermi_level_percent": {"Pd 4d": 44, "Ge 4p": 24, "Ga 4p": 12, "Ge 4s": 4, "Ga 4s": 2, "the rest": 14}, "states_at_the_fermi_level_per_eV_per_atom_of_its_element": {"Pd 4d": 0.18, "Ga 4s": 0.055, "Ga 4p": 0.34, "Ge 4s": 0.059, "Ge 4p": 0.35}}, "ground_state": {"method": "r²SCAN", "program": "our DFT code", "energy_above_hull_meV_per_atom": 40, "magnetic_order": "none"}, "notes_on_the_results": {"notes": ["Within 1.5 eV of the Fermi level the density of states, per eV and atom and averaged over about 0.1 eV, is highest (0.98) at −1.05 eV. Within 1.5 eV of the Fermi level it is lowest (0.23) at −0.45 eV."]}, "run_times": {"this_property": ["Our DFT code, r²SCAN single point with density of states (10 atoms, 9×9×9 k-mesh, 17×17×17 k-mesh for the density of states): 42 s on 16 vCPUs (Intel Xeon)."]}}